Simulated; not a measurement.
{"formula": "Gd3AgSiS7", "space_group": "P6_3", "property": "orbital make-up of the electronic states", "method": {"name": "r²SCAN, with Löwdin's projections of the states", "program": "our DFT code", "known_error": "In our tests on 61 crystals, our DFT code and VASP agreed within 0.05 eV on a centre and 1 point on a share nine times in ten, but another choice of orbitals often changes a share by 10 to 60% of itself, and typically moves a centre by 0.1 eV, or by 0.3 for an early metal's d and 0.7 for a metal's p."}, "notes": ["Our DFT code projects the states on free atoms' orbitals, made orthogonal by Löwdin's method, and our own script averages over energy, so counts and shares are approximate.", "A shell's centre is the mean energy of the middle 80% of its filled states, over all its element's atoms, and its marks are the means around their 10% and 90% points. Its count includes its share of the bonds, so a formally empty shell has one too.", "r²SCAN puts Gd's filled 4f states about 3 eV too high, and its empty ones too low.", "Energies are from the valence-band top, and states are counted down to −12 eV, or −17 for Gd 5d, Si 3p and S 3p. A shell may have gaps between its marks, so its centre is a mean and needn't be a level. Weight in a distant band can pull a mark far out, and the centre too.", "The shares of the highest filled and the lowest empty state are means over any states that are degenerate with them. Those within 0.3 eV can differ, since a flatter band nearby can outweigh that state.", "The rest of the states lies in shells that aren't named, such as most elements' outer s, or in no orbital, as between the atoms. Most metals' empty p shells aren't projected on, so their neighbours' counts and shares take in part of that weight.", "The d shell of Gd is wide enough to take in part of the neighbours' states, so its weight in the filled states can be too high.", "These states are calculated without spin–orbit coupling, which would split Gd 4f.", "The remaining notes are on the crystal's structure and ground state.", "The gap in r²SCAN is typically 20 to 30% too narrow, by our tests.", "r²SCAN can choose the wrong magnetic order, or give one to a crystal that really has none."], "caution": "The crystal's structure or ground state is in some doubt; see the notes after the results.", "values": {"filled_shells": {"Ag 4d": {"electrons_per_atom": 9.7, "centre_eV": -3.9, "lower_mark_eV": -4.9, "upper_mark_eV": -1.5}, "Gd 5d": {"electrons_per_atom": 1.8, "centre_eV": null, "lower_mark_eV": null, "upper_mark_eV": -1.0}, "Gd 4f": {"electrons_per_atom": 7.1, "centre_eV": -4.71, "lower_mark_eV": -4.8, "upper_mark_eV": -4.6}, "Si 3p": {"electrons_per_atom": 2.2, "centre_eV": null, "lower_mark_eV": null, "upper_mark_eV": -2.8}, "S 3p": {"electrons_per_atom": 4.7, "centre_eV": -2.45, "lower_mark_eV": -4.9, "upper_mark_eV": -0.7}}, "shares_within_0.3_eV_of_the_valence_band_top_percent": {"S 3p": 78, "Ag 4d": 10, "Gd 5d": 6, "Gd 4f": 2, "the rest": 3}, "shares_within_0.3_eV_of_the_conduction_band_bottom_percent": {"Gd 4f": 85, "Gd 5d": 11, "S 3p": 1, "the rest": 3}, "shares_of_the_highest_filled_state_percent": {"S 3p": 80, "Ag 4d": 10, "Gd 5d": 4, "Gd 4f": 2, "the rest": 3}, "shares_of_the_lowest_empty_state_percent": {"Gd 5d": 70, "Gd 4f": 14, "S 3p": 4, "Si 3p": 2, "the rest": 10}, "other_spins_edge_below_the_valence_band_top_eV": 0.04, "other_spins_edge_above_the_conduction_band_bottom_eV": 0.07, "top_and_bottom_have_opposite_spins": false}, "structure": {"cell": {"a": 10.131, "c": 5.685}, "sites": [["Ag", "2a", 0, 0, 0], ["Gd", "6c", 0.1256, 0.3603, 0.4385], ["Si", "2b", "1/3", "2/3", 0.8472], ["S", "2b", "1/3", "2/3", 0.2166], ["S", "6c", 0.0955, 0.2711, 0.9594], ["S", "6c", 0.1123, 0.5884, 0.6991]], "relaxed_in": "r²SCAN", "starting_structure": "a guess, made by putting other elements into another crystal's structure, and relaxing or resizing it with learned potentials"}, "ground_state": {"method": "r²SCAN", "program": "our DFT code", "energy_above_hull_meV_per_atom": 0, "magnetic_order": "ferrimagnetic", "kind_of_order_is_decided_in_this_method": false}, "notes_on_the_results": {"notes": ["Part of Gd 5d lies far down, among the s bands, which pull its lower mark down to −11.9 eV, and can pull its centre too, which comes out at −3.55 eV, so neither is given as a value.", "Part of Si 3p lies far down, among the s bands, which pull its lower mark down to −12.7 eV, and can pull its centre too, which comes out at −7.09 eV, so neither is given as a value.", "The remaining notes are on the crystal's structure and ground state.", "The magnetic order is undecided, since the lowest states are too close to rank with confidence.", "The gap depends on the order: in r²SCAN and on the same k-points, another state, with opposed spins and no net moment, has a gap that is 0.06 eV wider."]}, "run_times": {"this_property": ["Our DFT code, r²SCAN single point with density of states (24 atoms, 45 k-points, 490-point k-mesh for the density of states, spin-polarised): 7.8 min on 16 vCPUs (Intel Xeon)."]}}